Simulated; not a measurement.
{"series": "Reactions of Sc(Me-amd)3 in the gas: exchange at Sc–Me-amd", "what_changes": "the other molecule", "about": "These values are gathered from the members' own records, and the series may have further members that aren't given here. A pair of members is compared in the methods that have both. The methods disagree on it if two put it in opposite orders, each by more than any stated margin, and it's otherwise too close to tell if one is within that margin. Signs are counted likewise. A percentage is null where the mean size is within the margin. Agreement between methods doesn't show that they're right.", "quantities": [{"quantity": "the reaction's enthalpy at 298 K, in kJ/mol", "methods_and_checks": ["Single points in def2-TZVPD in PySCF, on ωB97X-D3(BJ) structures (or in a few cases ωB97X-V's) that the learned potential OrbMol-v2 proposed, with harmonic thermal terms. Each is one reaction of free molecules in the gas, which was listed by rule, and the pair may react faster in another way. Against measurements on small molecules, ωB97M-V missed three of our five marks. Its reaction enthalpies are off by 7 kJ/mol on average (8%) in 27 cases with no transition metal, which passed, and by 20 (24%) in 14 with one, which missed. Its 16 rates of abstraction are off threefold on average, which passed. Its 12 other rates are off twentyfold, and their changes between like cases by 106%, which missed. The worst are its only two of transition metals: Ti(NMe2)4 with NH3 is ten million times too slow, for no known reason, and Fe(CO)4 with H2, which changes spin, 20,000 times too fast. Its 20 activation energies are off by 7 kJ/mol (42%), which missed. In that order CCSD(T), which lacks that Ti case, is off by 6%, 16%, elevenfold, eightfold and 21%. Four more cases have no calculated rate. Nearly all the rates are of silanes and germanes, and none is of Mo, W, Ru, Rh or Ir, nor of an exchange between centres, a silylation, an addition to an oxo or a transfer of O."], "members": [{"member": "Sc(Me-amd)3 + AlH3 → ScH(Me-amd)2 + AlH2(Me-amd) (Me-amd is N,N'-dimethylacetamidinate, C4H9N2)", "note": "Its own record has doubts.", "ωB97M-V": -7.1, "PW6B95-D3(BJ)": -12.7, "PBE0-D3(BJ)": -11.8, "r²SCAN-D4": -9.9}, {"member": "Sc(Me-amd)3 + BH3 → ScH(Me-amd)2 + BH2N(C(CH3)(NCH3))(CH3) (Me-amd is N,N'-dimethylacetamidinate, C4H9N2)", "note": "Its own record has doubts.", "ωB97M-V": 46.7, "PW6B95-D3(BJ)": 33.0, "PBE0-D3(BJ)": 30.0, "r²SCAN-D4": 43.5}, {"member": "Sc(Me-amd)3 + CH3OH → Sc(Me-amd)2(CH3O) + HMe-amd (Me-amd is N,N'-dimethylacetamidinate, C4H9N2)", "note": "Its own record has doubts.", "ωB97M-V": 6.2, "PW6B95-D3(BJ)": 0.9, "PBE0-D3(BJ)": 2.7, "r²SCAN-D4": 1.8}, {"member": "Sc(Me-amd)3 + H2O2 → Sc(Me-amd)2(OOH) + HMe-amd (Me-amd is N,N'-dimethylacetamidinate, C4H9N2)", "note": "Its own record has doubts.", "ωB97M-V": -14.2, "PW6B95-D3(BJ)": -17.1, "PBE0-D3(BJ)": -13.1, "r²SCAN-D4": -22.1}, {"member": "Sc(Me-amd)3 + HCl → Sc(Me-amd)2Cl + HMe-amd (Me-amd is N,N'-dimethylacetamidinate, C4H9N2)", "ωB97M-V": -44.4, "PW6B95-D3(BJ)": -50.5, "PBE0-D3(BJ)": -51.4, "r²SCAN-D4": -48.5}, {"member": "Sc(Me-amd)3 + HI → Sc(Me-amd)2I + HMe-amd (Me-amd is N,N'-dimethylacetamidinate, C4H9N2)", "ωB97M-V": -40.4, "PW6B95-D3(BJ)": -47.0, "PBE0-D3(BJ)": -50.5, "r²SCAN-D4": -44.4}, {"member": "Sc(Me-amd)3 + N2H4 → Sc(Me-amd)2(NH2NH) + HMe-amd (Me-amd is N,N'-dimethylacetamidinate, C4H9N2)", "note": "Its own record has doubts.", "ωB97M-V": 55.1, "PW6B95-D3(BJ)": 51.9, "PBE0-D3(BJ)": 52.9, "r²SCAN-D4": 50.7}, {"member": "Sc(Me-amd)3 + SiH4 → Sc(Me-amd)2(SiH3) + HMe-amd (Me-amd is N,N'-dimethylacetamidinate, C4H9N2)", "ωB97M-V": 174.0, "PW6B95-D3(BJ)": 165.4, "PBE0-D3(BJ)": 157.5, "r²SCAN-D4": 171.8}], "agreement": {"margin": 4.0, "all methods": {"on_each_member's_sign": {"agree": 7, "disagree": 0, "too_close_to_tell": 1}, "on_each_pair's_order": {"agree": 26, "disagree": 0, "too_close_to_tell": 2}}, "PW6B95-D3(BJ) against ωB97M-V": {"on_each_member's_sign": {"agree": 7, "disagree": 0, "too_close_to_tell": 1}, "on_each_pair's_order": {"agree": 27, "disagree": 0, "too_close_to_tell": 1}, "mean_difference": -6.5, "mean_absolute_difference_as_percent_of_the_mean_size": 13.4, "mean_absolute_difference_in_changes_between_members_as_percent_of_their_mean_size": 4.9}, "PBE0-D3(BJ) against ωB97M-V": {"on_each_member's_sign": {"agree": 7, "disagree": 0, "too_close_to_tell": 1}, "on_each_pair's_order": {"agree": 26, "disagree": 0, "too_close_to_tell": 2}, "mean_difference": -7.45, "mean_absolute_difference_as_percent_of_the_mean_size": 15.9, "mean_absolute_difference_in_changes_between_members_as_percent_of_their_mean_size": 9.9}, "r²SCAN-D4 against ωB97M-V": {"on_each_member's_sign": {"agree": 7, "disagree": 0, "too_close_to_tell": 1}, "on_each_pair's_order": {"agree": 27, "disagree": 0, "too_close_to_tell": 1}, "mean_difference": -4.12, "mean_absolute_difference_as_percent_of_the_mean_size": 8.5, "mean_absolute_difference_in_changes_between_members_as_percent_of_their_mean_size": 2.3}}}, {"quantity": "the enthalpy of the fastest path's highest saddle over the free reactants at 298 K, in kJ/mol", "methods_and_checks": ["Single points in def2-TZVPD in PySCF, on ωB97X-D3(BJ) structures (or in a few cases ωB97X-V's) that the learned potential OrbMol-v2 proposed, with harmonic thermal terms. Each is one reaction of free molecules in the gas, which was listed by rule, and the pair may react faster in another way. Against measurements on small molecules, ωB97M-V missed three of our five marks. Its reaction enthalpies are off by 7 kJ/mol on average (8%) in 27 cases with no transition metal, which passed, and by 20 (24%) in 14 with one, which missed. Its 16 rates of abstraction are off threefold on average, which passed. Its 12 other rates are off twentyfold, and their changes between like cases by 106%, which missed. The worst are its only two of transition metals: Ti(NMe2)4 with NH3 is ten million times too slow, for no known reason, and Fe(CO)4 with H2, which changes spin, 20,000 times too fast. Its 20 activation energies are off by 7 kJ/mol (42%), which missed. In that order CCSD(T), which lacks that Ti case, is off by 6%, 16%, elevenfold, eightfold and 21%. Four more cases have no calculated rate. Nearly all the rates are of silanes and germanes, and none is of Mo, W, Ru, Rh or Ir, nor of an exchange between centres, a silylation, an addition to an oxo or a transfer of O."], "members": [{"member": "Sc(Me-amd)3 + BH3 → ScH(Me-amd)2 + BH2N(C(CH3)(NCH3))(CH3) (Me-amd is N,N'-dimethylacetamidinate, C4H9N2)", "note": "Its own record has doubts.", "ωB97M-V": -6.4, "PW6B95-D3(BJ)": -0.3, "PBE0-D3(BJ)": 2.5, "r²SCAN-D4": 6.5}, {"member": "Sc(Me-amd)3 + CH3OH → Sc(Me-amd)2(CH3O) + HMe-amd (Me-amd is N,N'-dimethylacetamidinate, C4H9N2)", "note": "Its own record has doubts.", "ωB97M-V": -50.8, "PW6B95-D3(BJ)": -46.5, "PBE0-D3(BJ)": -52.6, "r²SCAN-D4": -61.0}, {"member": "Sc(Me-amd)3 + H2O2 → Sc(Me-amd)2(OOH) + HMe-amd (Me-amd is N,N'-dimethylacetamidinate, C4H9N2)", "note": "Its own record has doubts.", "ωB97M-V": -58.2, "PW6B95-D3(BJ)": -56.9, "PBE0-D3(BJ)": -57.4, "r²SCAN-D4": -75.3}, {"member": "Sc(Me-amd)3 + N2H4 → Sc(Me-amd)2(NH2NH) + HMe-amd (Me-amd is N,N'-dimethylacetamidinate, C4H9N2)", "note": "Its own record has doubts.", "ωB97M-V": -27.5, "PW6B95-D3(BJ)": -25.8, "PBE0-D3(BJ)": -34.7, "r²SCAN-D4": -42.5}, {"member": "Sc(Me-amd)3 + SiH4 → Sc(Me-amd)2(SiH3) + HMe-amd (Me-amd is N,N'-dimethylacetamidinate, C4H9N2)", "ωB97M-V": 101.7, "PW6B95-D3(BJ)": 90.3, "PBE0-D3(BJ)": 79.2, "r²SCAN-D4": 80.1}], "agreement": {"margin": 4.0, "all methods": {"on_each_member's_sign": {"agree": 4, "disagree": 1}, "on_each_pair's_order": {"agree": 10, "disagree": 0}}, "PW6B95-D3(BJ) against ωB97M-V": {"on_each_member's_sign": {"agree": 4, "disagree": 0, "too_close_to_tell": 1}, "on_each_pair's_order": {"agree": 10, "disagree": 0}, "mean_difference": 0.4, "mean_absolute_difference_as_percent_of_the_mean_size": 10.1, "mean_absolute_difference_in_changes_between_members_as_percent_of_their_mean_size": 10.4}, "PBE0-D3(BJ) against ωB97M-V": {"on_each_member's_sign": {"agree": 4, "disagree": 0, "too_close_to_tell": 1}, "on_each_pair's_order": {"agree": 10, "disagree": 0}, "mean_difference": -4.36, "mean_absolute_difference_as_percent_of_the_mean_size": 16.8, "mean_absolute_difference_in_changes_between_members_as_percent_of_their_mean_size": 19.4}, "r²SCAN-D4 against ωB97M-V": {"on_each_member's_sign": {"agree": 4, "disagree": 1}, "on_each_pair's_order": {"agree": 10, "disagree": 0}, "mean_difference": -10.2, "mean_absolute_difference_as_percent_of_the_mean_size": 31.4, "mean_absolute_difference_in_changes_between_members_as_percent_of_their_mean_size": 20.8}}}]}